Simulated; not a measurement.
{"series": "Paramagnetic pairs with Hf on a site of Ge in quartz-type GeO₂, at the charge +1", "what_changes": "its partner (a small v is a vacancy)", "about": "These values are gathered from the members' own records, and the series may have further members that aren't given here. A pair of members is compared in the methods that have both. The methods disagree on it if two put it in opposite orders, each by more than any stated margin, and it's otherwise too close to tell if one is within that margin. Signs are counted likewise. A percentage is null where the mean size is within the margin. Agreement between methods doesn't show that they're right.", "quantities": [{"quantity": "the principal hyperfine coupling of ⁷³Ge, for the shell and along the axis where it's largest in HSE06, in MHz", "methods_and_checks": ["These are calculated by DFT in VASP, in HSE06, a dielectric-dependent PBE0, r²SCAN and PBEsol, all at HSE06's static structure, with no spin–orbit coupling. Even in the hybrids, a small isotropic part can be off by tens of per cent or more for that reason, as each record's tests on radicals show. Each cell has one k-point. For the same spin density a coupling goes as 1/S. Against measured couplings, HSE06's median error in size was 7% for nuclei other than transition-metal guests' own, which passed our check, and 39% for those, which missed it: d³ and d⁵ ions were too small, and the d⁷ and d⁸ ions of Co, Ni and Cu too large."], "members": [{"member": "Hf_Ge, S = 1/2", "note": "perhaps not the lowest state", "HSE06": 2.42, "DD-PBE0": 1.94, "r²SCAN": 3.62, "PBEsol": 3.9}, {"member": "N_O, S = 1", "HSE06": 17.4, "DD-PBE0": 18.3, "r²SCAN": 18.8, "PBEsol": 17.7}, {"member": "Si_Ge, S = 1/2", "HSE06": 3.22, "DD-PBE0": 2.66, "r²SCAN": 3.9, "PBEsol": 2.93}, {"member": "v_O, S = 1/2", "note": "never the lowest charge", "HSE06": -695.0, "DD-PBE0": -711.0, "r²SCAN": -677.0, "PBEsol": -641.0}], "agreement": {"margin": 1.0, "all methods": {"on_each_member's_sign": {"agree": 4, "disagree": 0}, "on_each_pair's_order": {"agree": 5, "disagree": 0, "too_close_to_tell": 1}}, "DD-PBE0 against HSE06": {"on_each_member's_sign": {"agree": 4, "disagree": 0}, "on_each_pair's_order": {"agree": 5, "disagree": 0, "too_close_to_tell": 1}, "mean_difference": -4.03, "mean_absolute_difference_as_percent_of_the_mean_size": 2.5, "mean_absolute_difference_in_changes_between_members_as_percent_of_their_mean_size": 2.4}, "r²SCAN against HSE06": {"on_each_member's_sign": {"agree": 4, "disagree": 0}, "on_each_pair's_order": {"agree": 5, "disagree": 0, "too_close_to_tell": 1}, "mean_difference": 5.32, "mean_absolute_difference_as_percent_of_the_mean_size": 3.0, "mean_absolute_difference_in_changes_between_members_as_percent_of_their_mean_size": 2.4}, "PBEsol against HSE06": {"on_each_member's_sign": {"agree": 4, "disagree": 0}, "on_each_pair's_order": {"agree": 5, "disagree": 0, "too_close_to_tell": 1}, "mean_difference": 13.9, "mean_absolute_difference_as_percent_of_the_mean_size": 7.8, "mean_absolute_difference_in_changes_between_members_as_percent_of_their_mean_size": 7.7}}}, {"quantity": "the principal hyperfine coupling of ¹⁷O, for the shell and along the axis where it's largest in HSE06, in MHz", "methods_and_checks": ["These are calculated by DFT in VASP, in HSE06, a dielectric-dependent PBE0, r²SCAN and PBEsol, all at HSE06's static structure, with no spin–orbit coupling. Even in the hybrids, a small isotropic part can be off by tens of per cent or more for that reason, as each record's tests on radicals show. Each cell has one k-point. For the same spin density a coupling goes as 1/S. Against measured couplings, HSE06's median error in size was 7% for nuclei other than transition-metal guests' own, which passed our check, and 39% for those, which missed it: d³ and d⁵ ions were too small, and the d⁷ and d⁸ ions of Co, Ni and Cu too large."], "members": [{"member": "Hf_Ge, S = 1/2", "note": "perhaps not the lowest state", "HSE06": -296.0, "DD-PBE0": -311.0, "r²SCAN": -325.0, "PBEsol": -216.0}, {"member": "N_O, S = 1", "HSE06": -13.0, "DD-PBE0": -12.6, "r²SCAN": -14.4, "PBEsol": -14.3}, {"member": "Si_Ge, S = 1/2", "HSE06": -275.0, "DD-PBE0": -304.0, "r²SCAN": -243.0, "PBEsol": -141.0}, {"member": "v_O, S = 1/2", "note": "never the lowest charge", "HSE06": -129.0, "DD-PBE0": -129.0, "r²SCAN": -133.0, "PBEsol": -130.0}], "agreement": {"margin": 1.0, "all methods": {"on_each_member's_sign": {"agree": 4, "disagree": 0}, "on_each_pair's_order": {"agree": 6, "disagree": 0}}, "DD-PBE0 against HSE06": {"on_each_member's_sign": {"agree": 4, "disagree": 0}, "on_each_pair's_order": {"agree": 6, "disagree": 0}, "mean_difference": -10.9, "mean_absolute_difference_as_percent_of_the_mean_size": 6.2, "mean_absolute_difference_in_changes_between_members_as_percent_of_their_mean_size": 10.4}, "r²SCAN against HSE06": {"on_each_member's_sign": {"agree": 4, "disagree": 0}, "on_each_pair's_order": {"agree": 6, "disagree": 0}, "mean_difference": -0.6, "mean_absolute_difference_as_percent_of_the_mean_size": 9.3, "mean_absolute_difference_in_changes_between_members_as_percent_of_their_mean_size": 18.7}, "PBEsol against HSE06": {"on_each_member's_sign": {"agree": 4, "disagree": 0}, "on_each_pair's_order": {"agree": 6, "disagree": 0}, "mean_difference": 52.9, "mean_absolute_difference_as_percent_of_the_mean_size": 30.3, "mean_absolute_difference_in_changes_between_members_as_percent_of_their_mean_size": 48.9}}}]}